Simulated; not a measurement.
{"film": "amorphous In–Ga–Zn oxide (In:Ga:Zn = 1:4:1)", "defect": "one added O", "series": "Added O atoms in amorphous In–Ga–Zn oxide (In:Ga:Zn = 1:4:1), from site to site", "method": "Plane-wave PAW DFT in our DFT code, at the one k-point (¼, ¼, ¼) and at the film's own fixed lattice. r²SCAN found the structures, with the middle of a smooth cutoff at 330 eV in the searches and then at 540 eV. HSE06, DD-PBE0 and HISS are single points at those structures, at 510 eV. DD-PBE0 has 1/ε∞ = 0.294 of exact exchange, by the film's calculated ε∞, and HISS is a double range-separated hybrid. An even number of electrons was relaxed without spin, and then tested for a lower magnetic state in r²SCAN, but in the hybrids only at a peroxide's saddles with a narrow gap. \"HSE06, relaxed\" is no single point, but has each structure converged again in HSE06. At each charge DFT relaxed starting structures about the site. Where a first round of those gave a form of the wanted sort, with an even number of electrons, a learned potential proposed more. The lowest form of that sort was taken, which needn't be the lowest in the cell. Where hops were searched, it then settled, step by step, into any lower minimum that it reaches with its charge kept, either over less than 0.2 eV or, if that minimum is no hop away, by a way no higher than its lowest hop. The film wasn't annealed about it. At −2 the added O is an oxide ion like the rest, and is taken to be the one that is left over when all O are matched to the perfect film's sites by the least movement. At 0 two O are bonded, as a peroxide. The first starts lay within about 3.5 Å of the chosen O, and were followed wherever they relaxed to. The charge −1, which has one hole within 4.2 Å of the added O, was searched from their forms. A single hole counts as trapped if two atoms have at least 0.45 of its spin in r²SCAN, by Hirshfeld's moments. r²SCAN tends to spread a hole, and to distort the film too little about it. It may find none where a hybrid would, and the hybrids' single points may bind one too weakly. That, or a missed form, would make the correlation energy U too low. So a hole was also relaxed in HSE06 directly, with the metals pushed back from one O near the defect, and the spin set there. It began from r²SCAN's lowest minimum, or from the form with no hole, and r²SCAN's starts may include its result. In \"HSE06, relaxed\", levels and comparisons between sites take the lower of the two forms, unless that hole went over 4.2 Å away. Where it's over 0.1 eV the lower, those comparisons leave out the other methods' values that involve this charge, as a film's means always do. They leave out those values in every method where HSE06's hole didn't stay at the defect, and r²SCAN's lies over 0.2 eV above one that spread or went elsewhere. A hop moves the defect by over 1.5 Å, or changes which anions are bonded to each other. It keeps its charge all the way, and in r²SCAN has a barrier back of at least 0.15 eV. Ways on which the charge leaves for a band weren't aimed at, and don't count. An oxide ion often moves by pushing on the next, so any O within 3 Å of it may make that move. But where the spare's own place moves no more than 1.5 Å, it's called a rearrangement, and isn't ranked among the ion's hops. A peroxide's paths were searched without spin, so a lower one on which its two holes part would be missed. A hop's barrier is r²SCAN's highest saddle over the start, with no zero-point energy or correction for images. Where it has several, those within 0.1 eV of that one were tested too, and some lower ones, as where its prefactor is large. So was every saddle at which a peroxide's bond is over 1.6 Å long, or shared with a third O, as the hybrids raise those. Its rate adds the waiting time over any of them that lengthens the wait by a quarter or more in some method. An untested one may still be the slowest. A rate is along that one way, and counts no time in any minimum but the start. A hop's end may fall further. A single hop may be undone, so these aren't the activation energies of diffusion. Climbing-image nudged elastic bands (NEBs) ran towards the likeliest neighbouring minima. A saddle was sought at each hump, and any that converged was relaxed down both sides, until saddles, or NEBs with no hump, joined the two ends, or a few rounds had run. The lowest hops found are given, with each sort of end in turn. Rates are from harmonic transition-state theory with quantum modes and no thermal expansion, times Skodje and Truhlar's tunnelling factor for a parabolic barrier. A prefactor is one saddle's rate divided by exp(−barrier/kT), so it includes the zero-point energy, which the barrier leaves out. Every method's rate has r²SCAN's prefactor, in which any other mode within 15 cm⁻¹ of zero counts as 15. The modes are the whole cell's, at the lower cutoff. Structures and charges are r²SCAN's. A way that was still unjoined after a few rounds of NEBs was dropped, unless those put it under every joined hop, in which case more were run. In, Ga and Zn count as bonded to O, F or N within 2.65, 2.35 and 2.5 Å, and to Cl within 0.35 more. Two anions are bonded within 2.1 Å, or 2.3 with Cl. A metal's count of O leaves out an added O₂. Its bond to O is broken or made if it passes that length by 0.15 Å on both sides.", "film's_making": "The film is modelled by 8 cubic, periodic and stoichiometric cells of 174 atoms, with no surface and no hydrogen of their own. A learned potential cooled each from a melt, at 10 K/ps from 1,900 to 700 K, at no pressure. r²SCAN relaxed the cells to zero pressure, though a cube keeps a shear stress of about 1 GPa, and aged them: it put a vacancy (neutral, and +2) or a proton at each O, or a hydride beside each metal atom, relaxed, undid that and relaxed again, and kept any form that was over 0.04 eV lower with no O–O or metal–metal bond. A wider search can still find lower ones. A sputtered or ALD film isn't made so, and its structure may differ.", "known_errors": "At 14 sites of seven such defects in two compositions, r²SCAN's search was repeated with about twice the starts and paths. Two, of F and Cl in an O's place, found lower starts and hadn't ended. Of the others' 14 lowest barriers, eight stayed within 0.05 eV, and six fell, by 3 to 23%, so a lower hop is often missed. Converged again in cells four times as large, in r²SCAN at the lower cutoff, 13 barriers moved by 0.06 eV (root mean square; 4% of their mean), and one of them by about 20%. Another, which moves 26 atoms, didn't converge there. At the same structures, 94 r²SCAN barriers, none of them O₂'s, differed in VASP by 0.05 eV (root mean square; 4% of their mean), and the oxide ion's by 9%. Against the RPA at the same structures, 131 barriers of F, Cl, N₂ and the oxide ion differed by 8% in r²SCAN, 4% in HSE06, 5% in DD-PBE0 and 14% in HISS (root mean squares, over their mean of 1.3 eV). But 31 of a peroxide were on average 5% under the RPA's in r²SCAN, and 28% over it in HSE06, 33% in DD-PBE0 and 55% in HISS. These defects' prefactors weren't tested, and nor was the harmonic approximation.", "lab_check": "We know of no measured barrier or rate that is surely this defect's, so these values are unchecked.", "cell": {"atoms": "In12 Ga48 Zn12 O102", "side_Å": 12.8, "film's_density_g/cm³": 5.53}, "site": "cell 8, site 73, an O that was chosen at random, apart from its cell's others", "charges": [{"charge": "−2", "start": {"it_is": "an oxide ion", "its_anions": [{"atom": "O", "its_metals_(and_how_many_O_each_has)": "Ga at 1.83 Å (4 O), Ga at 1.94 Å (4 O), Ga at 2.04 Å (6 O)", "Bader_charge_e": -1.34}]}, "other_charges'_lowest_forms,_with_electrons_at_the_conduction_edge": {"0": {"away_Å": 6.2, "over_this_start,_with_that_move_but_no_barrier_eV": {"r²SCAN": 2.8, "HSE06": 3.14, "DD-PBE0": 4.09, "HISS": 3.96, "HSE06, relaxed": 3.18}}, "−1": {"away_Å": 0.3, "over_this_start,_with_that_move_but_no_barrier_eV": {"r²SCAN": 1.62, "HSE06": 2.13, "DD-PBE0": 2.67, "HISS": 2.73, "HSE06, relaxed": 2.1}}}, "search": "22 relaxations at neighbouring places, 16 NEBs and 19 saddles, some of which may be the same", "hops": [{"hop": "the spare oxide ion moves on", "the_spare's_place_moves,_whichever_O_takes_it,_by_Å": 3.45, "saddles_on_the_way": 2, "film's_change": {"furthest_move": "O by 1.66 Å", "move_over_0.5_Å": "4 O", "bonds_broken": "3 In–O, 1 Ga–O and 1 Zn–O", "bonds_made": "2 In–O and 1 Ga–O"}, "saddle": {"its_unstable_mode_moves_most": "O", "moving_O's_metals": "Ga at 1.81 Å (4 O), Ga at 1.84 Å (4 O)", "atoms_within_3.5_Å_of_the_moving_O_xyz": "O 0.00 0.00 0.00; Ga -0.53 0.42 -1.67; Ga -0.19 -1.52 1.02; O -0.62 -0.50 2.52; O 2.16 -1.36 0.73; O -1.67 1.83 -1.31; In -1.95 0.95 1.87; Ga 2.56 0.35 1.26; O -1.34 -1.13 -2.28; O 0.99 0.68 -2.78; O -2.02 -2.27 0.41; In 2.62 -0.72 -1.50; O 1.65 1.74 2.10; O 3.17 0.94 -0.38; Ga -0.80 3.32 -0.52", "imaginary_wavenumber_cm⁻¹": 90}, "end": {"it_is": "an oxide ion", "its_anions": [{"atom": "O", "its_metals_(and_how_many_O_each_has)": "Ga at 1.82 Å (4 O), Ga at 1.89 Å (5 O), In at 2.25 Å (6 O)", "Bader_charge_e": -1.32}]}, "end_over_the_start_eV": {"r²SCAN": 0.42, "HSE06": 0.47, "DD-PBE0": 0.51, "HISS": 0.6, "HSE06, relaxed": 0.47}, "barrier_eV": {"r²SCAN": 0.57, "HSE06": 0.65, "DD-PBE0": 0.7, "HISS": 0.84, "HSE06, relaxed": 0.65}, "barrier's_range_across_methods": {"eV": 0.27, "percent_of_their_mean": 40}, "zero-point_change_eV": -0.06, "rates": {"100 °C": {"prefactor_THz": 67.0, "log10_of_the_rate_per_second": {"r²SCAN": 6.2, "HSE06": 5.1, "DD-PBE0": 4.3, "HISS": 2.5, "HSE06, relaxed": 5.0}, "range_in_decades": 3.7}, "250 °C": {"prefactor_THz": 51.0, "log10_of_the_rate_per_second": {"r²SCAN": 8.2, "HSE06": 7.5, "DD-PBE0": 6.9, "HISS": 5.6, "HSE06, relaxed": 7.4}, "range_in_decades": 2.6}, "400 °C": {"prefactor_THz": 46.0, "log10_of_the_rate_per_second": {"r²SCAN": 9.4, "HSE06": 8.8, "DD-PBE0": 8.4, "HISS": 7.4, "HSE06, relaxed": 8.8}, "range_in_decades": 2.0}}}, {"hop": "the spare oxide ion moves on", "the_spare's_place_moves,_whichever_O_takes_it,_by_Å": 4.18, "saddles_on_the_way": 1, "film's_change": {"furthest_move": "O by 2.10 Å", "move_over_0.5_Å": "6 O and 4 Ga", "bonds_broken": "1 In–O, 6 Ga–O and 1 Zn–O", "bonds_made": "3 In–O, 4 Ga–O and 1 Zn–O"}, "saddle": {"its_unstable_mode_moves_most": "O", "moving_O's_metals": "Ga at 1.99 Å (5 O), In at 2.13 Å (6 O), Ga at 2.21 Å (5 O), Ga at 2.32 Å (6 O)", "atoms_within_3.5_Å_of_the_moving_O_xyz": "O 0.00 0.00 0.00; Ga -1.85 0.60 -0.41; In 0.01 -0.92 1.93; Ga -0.73 -1.83 -1.01; Ga 2.11 -0.60 -0.77; O -2.17 -1.27 0.25; O -0.72 1.85 -1.65; O 0.99 -1.84 -1.66; O 2.07 -1.54 0.86; Ga 0.55 2.77 -0.48; O -1.57 -0.91 -2.43; O 0.23 0.98 2.88; O -2.26 2.06 0.65; O -0.51 -2.93 1.46; O 3.31 0.80 -0.33", "imaginary_wavenumber_cm⁻¹": 102}, "end": {"it_is": "an oxide ion", "its_anions": [{"atom": "O", "its_metals_(and_how_many_O_each_has)": "Ga at 1.86 Å (4 O), In at 2.13 Å (5 O), In at 2.15 Å (6 O)", "Bader_charge_e": -1.33}]}, "end_over_the_start_eV": {"r²SCAN": 0.54, "HSE06": 0.53, "DD-PBE0": 0.52, "HISS": 0.46, "HSE06, relaxed": 0.53}, "barrier_eV": {"r²SCAN": 1.64, "HSE06": 1.85, "DD-PBE0": 1.96, "HISS": 2.28, "HSE06, relaxed": 1.84}, "barrier's_range_across_methods": {"eV": 0.64, "percent_of_their_mean": 33}, "zero-point_change_eV": -0.12, "rates": {"100 °C": {"prefactor_THz": 2700.0, "log10_of_the_rate_per_second": {"r²SCAN": -6.8, "HSE06": -9.5, "DD-PBE0": -11.0, "HISS": -15.4, "HSE06, relaxed": -9.4}, "range_in_decades": 8.7}, "250 °C": {"prefactor_THz": 1600.0, "log10_of_the_rate_per_second": {"r²SCAN": -0.6, "HSE06": -2.6, "DD-PBE0": -3.7, "HISS": -6.8, "HSE06, relaxed": -2.5}, "range_in_decades": 6.2}, "400 °C": {"prefactor_THz": 1200.0, "log10_of_the_rate_per_second": {"r²SCAN": 2.8, "HSE06": 1.3, "DD-PBE0": 0.4, "HISS": -2.0, "HSE06, relaxed": 1.3}, "range_in_decades": 4.8}}, "notes": ["Its prefactor is unusually large, as the modes are much softer at the saddle. The harmonic rate may be too high."]}], "barriers_of_the_other_hops_that_were_found,_in_r²SCAN_at_the_lower_cutoff_eV": [2.33]}, {"charge": "0", "start": {"it_is": "a peroxide ion", "bonds": ["O–O at 1.497 Å"], "its_anions": [{"atom": "O", "its_metals_(and_how_many_O_each_has)": "Ga at 1.84 Å (4 O), Zn at 2.04 Å (4 O)", "Bader_charge_e": -0.74}, {"atom": "O", "its_metals_(and_how_many_O_each_has)": "In at 2.22 Å (6 O), Ga at 2.28 Å (6 O)", "Bader_charge_e": -0.7}]}, "other_charges'_lowest_forms,_with_electrons_at_the_conduction_edge": {"−1": {"away_Å": 6.1, "over_this_start,_with_that_move_but_no_barrier_eV": {"r²SCAN": -1.18, "HSE06": -1.01, "DD-PBE0": -1.42, "HISS": -1.23, "HSE06, relaxed": -1.08}}, "−2": {"away_Å": 6.2, "over_this_start,_with_that_move_but_no_barrier_eV": {"r²SCAN": -2.8, "HSE06": -3.14, "DD-PBE0": -4.09, "HISS": -3.96, "HSE06, relaxed": -3.18}}}, "search": "36 relaxations at neighbouring places, 18 NEBs and 22 saddles, some of which may be the same", "hops": [{"hop": "the O–O bond passes to another pair of O", "saddles_on_the_way": 1, "film's_change": {"furthest_move": "O by 1.65 Å", "move_over_0.5_Å": "2 O and 1 In", "bonds_broken": "1 In–O and 1 Ga–O", "bonds_made": "1 In–O, 1 Ga–O and 1 Zn–O"}, "saddle": {"its_unstable_mode_moves_most": "O", "bonds": ["O–O at 1.742 Å"], "its_anions": [{"atom": "O", "its_metals_(and_how_many_O_each_has)": "Ga at 1.85 Å (5 O), Ga at 2.03 Å (6 O)", "Bader_charge_e": -0.87}, {"atom": "O", "its_metals_(and_how_many_O_each_has)": "Ga at 2.05 Å (6 O), Ga at 2.16 Å (5 O), In at 2.22 Å (6 O)", "Bader_charge_e": -0.72}], "moving_O's_metals": "Ga at 2.05 Å (6 O), Ga at 2.16 Å (5 O), In at 2.22 Å (6 O)", "atoms_within_3.5_Å_of_the_moving_O_xyz": "O 0.00 0.00 0.00; O -0.91 -0.68 1.32; Ga -1.66 -1.10 -0.52; Ga 0.44 -1.88 0.96; O 0.96 0.84 -1.80; In 0.52 1.73 1.30; O -0.28 -2.61 -0.62; O -0.96 2.72 0.18; O -2.93 0.32 -0.32; O -1.51 -0.90 -2.40; O 1.51 0.29 2.58; Ga -0.30 0.45 -2.97; O 2.53 1.65 0.51; O 2.23 -1.81 1.27; Ga 2.94 0.00 1.31; Ga -2.68 2.13 -0.04; Zn 2.43 1.96 -1.45", "imaginary_wavenumber_cm⁻¹": 161}, "end": {"it_is": "a peroxide ion", "bonds": ["O–O at 1.535 Å"], "its_anions": [{"atom": "O", "its_metals_(and_how_many_O_each_has)": "Ga at 1.89 Å (5 O), Zn at 2.16 Å (4 O)", "Bader_charge_e": -0.7}, {"atom": "O", "its_metals_(and_how_many_O_each_has)": "Ga at 1.99 Å (5 O), Ga at 2.04 Å (5 O), In at 2.29 Å (6 O)", "Bader_charge_e": -0.75}]}, "end_over_the_start_eV": {"r²SCAN": 0.68, "HSE06": 0.72, "DD-PBE0": 0.72, "HISS": 0.7, "HSE06, relaxed": 0.72}, "barrier_eV": {"r²SCAN": 0.84, "HSE06": 1.14, "DD-PBE0": 1.2, "HISS": 1.36, "HSE06, relaxed": 1.18}, "barrier's_range_across_methods": {"eV": 0.52, "percent_of_their_mean": 46}, "zero-point_change_eV": -0.04, "rates": {"100 °C": {"prefactor_THz": 23.0, "log10_of_the_rate_per_second": {"r²SCAN": 2.0, "HSE06": -2.0, "DD-PBE0": -2.9, "HISS": -5.1, "HSE06, relaxed": -2.6}, "range_in_decades": 7.1}, "250 °C": {"prefactor_THz": 19.0, "log10_of_the_rate_per_second": {"r²SCAN": 5.2, "HSE06": 2.3, "DD-PBE0": 1.7, "HISS": 0.2, "HSE06, relaxed": 1.9}, "range_in_decades": 5.1}, "400 °C": {"prefactor_THz": 18.0, "log10_of_the_rate_per_second": {"r²SCAN": 7.0, "HSE06": 4.8, "DD-PBE0": 4.3, "HISS": 3.0, "HSE06, relaxed": 4.4}, "range_in_decades": 3.9}}}], "barriers_of_the_other_hops_that_were_found,_in_r²SCAN_at_the_lower_cutoff_eV": [0.92, 0.94, 0.95, 1.13, 1.37, 1.71, 1.77, 1.85], "notes": ["In r²SCAN, HSE06, DD-PBE0, HISS and relaxed HSE06, another charge's lowest form lies under the top of every hop that was found, so it may sooner change its charge in a film that has free electrons. Doing so in place may take more."]}], "note_on_the_runs": "A run of rough relaxations has up to four, with the time of all and the steps of the longest.", "run_times": ["rough r²SCAN relaxations of a search, in our DFT code, 15 runs (175 atoms): 303 to 1,960 s each on 4 vCPUs (AMD EPYC, AMD EPYC 9755, Intel Xeon).", "rough r²SCAN bands, with their saddles and descents, in our DFT code, 34 runs (175 atoms): 587 to 5,738 s each on 4 vCPUs (AMD EPYC, AMD EPYC 9755, Intel Xeon).", "r²SCAN saddle search and single point, in our DFT code, 3 runs (175 atoms): 247 to 714 s each on 8 vCPUs (AMD EPYC, Intel Xeon).", "single points in HSE06, DD-PBE0, HISS, with the search for lower states, in our DFT code, 6 runs (175 atoms): 39 to 41 s each on one H100.", "HSE06 saddle search and single point, in our DFT code, 3 runs (175 atoms): 30 to 41 s each on one H100.", "r²SCAN relaxation and single point, in our DFT code, 3 runs (175 atoms): 201 to 209 s each on 8 vCPUs (AMD EPYC).", "HSE06 relaxation and single point, in our DFT code, 3 runs (175 atoms): 22 to 24 s each on one H100.", "the whole cell's rough r²SCAN force constants, by finite differences, in our DFT code, 5 runs (175 atoms): 14,563 to 26,994 s each on 4 vCPUs (AMD EPYC, AMD EPYC 9755, Intel Xeon)."]}